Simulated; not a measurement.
{"series": "Interstitials diffusing along the coincidence interface of RuAl(110) with Ti-terminated TiN(111)", "what_changes": "the moving element", "about": "These values are gathered from the members' own records, and the series may have further members that aren't given here. A pair of members is compared in the methods that have both. The methods disagree on it if two put it in opposite orders, each by more than any stated margin, and it's otherwise too close to tell if one is within that margin. Signs are counted likewise. A percentage is null where the mean size is within the margin. Agreement between methods doesn't show that they're right.", "quantities": [{"quantity": "migration barrier in the easiest direction, in eV", "methods_and_checks": ["r²SCAN forms and saddles in the DFT code, from a learned potential's search, with the other methods as single points on those structures, scaled to their own lattices. They're at 0 K, with one defect in a small periodic cell. Each migration barrier counts from the lowest state in its own cell, so an interface that binds the mover can have a higher one than the crystal and still carry more. A migration barrier leaves out the cost of forming the defect. Antisites weren't sought beside a guest, while one of the host's own defects stands for any small group that was found with that atom less or more. Guests weren't tried inside the liner or cap. This sort missed its lab check, of activation energies along wires' interfaces. Differences between liners or caps were off by 0.39 eV, or 128% of their measured size. Real liners and caps are often amorphous, and ours are crystals."], "members": [{"member": "H as an interstitial", "r²SCAN": 0.72, "PBEsol": 0.69, "RPBE": 0.64}, {"member": "B as an interstitial", "r²SCAN": 2.04, "PBEsol": 1.96, "RPBE": 1.84}, {"member": "C as an interstitial", "r²SCAN": 2.47, "PBEsol": 2.4, "RPBE": 2.24}, {"member": "N as an interstitial", "r²SCAN": 2.31, "PBEsol": 2.36, "RPBE": 2.08}, {"member": "O as an interstitial", "r²SCAN": 1.79, "PBEsol": 1.51, "RPBE": 1.48}, {"member": "F as an interstitial", "r²SCAN": 1.72, "PBEsol": 1.51, "RPBE": 1.49}, {"member": "the Al interstitial", "note": "At the interface its lowest form is Al on Ru and what that has displaced, which in r²SCAN is 0.18 eV under the lowest listed one with no antisite. In the perfect crystal its lowest form is Al on Ru and what that has displaced, which in r²SCAN is 0.44 eV under the lowest listed one with no antisite. For the Al interstitial, at the interface: its lowest form has an atom on another element's site, and might come apart. For the Al interstitial, at the interface: its highest hop along [001] moves 5 atoms at once, by 8.2 Å in all, in a cell only 8.9 Å wide, so its barrier may depend on that width.", "r²SCAN": 1.15, "PBEsol": 1.07, "RPBE": 1.03}, {"member": "the Ru interstitial", "r²SCAN": 1.1, "PBEsol": 1.07, "RPBE": 1.07}], "agreement": {"margin": 0.05, "all methods": {"on_each_member's_sign": {"agree": 8, "disagree": 0}, "on_each_pair's_order": {"agree": 25, "disagree": 0, "too_close_to_tell": 3}}, "PBEsol against r²SCAN": {"on_each_member's_sign": {"agree": 8, "disagree": 0}, "on_each_pair's_order": {"agree": 25, "disagree": 0, "too_close_to_tell": 3}, "mean_difference": -0.0913, "mean_absolute_difference_as_percent_of_the_mean_size": 6.2, "mean_absolute_difference_in_changes_between_members_as_percent_of_their_mean_size": 16.0}, "RPBE against r²SCAN": {"on_each_member's_sign": {"agree": 8, "disagree": 0}, "on_each_pair's_order": {"agree": 26, "disagree": 0, "too_close_to_tell": 2}, "mean_difference": -0.179, "mean_absolute_difference_as_percent_of_the_mean_size": 10.8, "mean_absolute_difference_in_changes_between_members_as_percent_of_their_mean_size": 14.6}}}, {"quantity": "segregation energy of the lowest state, in eV (negative where it's bound)", "methods_and_checks": [{"for": ["H as an interstitial", "B as an interstitial", "C as an interstitial", "N as an interstitial", "O as an interstitial", "F as an interstitial", "the Ru interstitial"], "about": "r²SCAN forms and saddles in the DFT code, from a learned potential's search, with the other methods as single points on those structures, scaled to their own lattices. They're at 0 K, with one defect in a small periodic cell. Each migration barrier counts from the lowest state in its own cell, so an interface that binds the mover can have a higher one than the crystal and still carry more. A migration barrier leaves out the cost of forming the defect. Antisites weren't sought beside a guest, while one of the host's own defects stands for any small group that was found with that atom less or more. Guests weren't tried inside the liner or cap. This sort missed its lab check, of activation energies along wires' interfaces. Differences between liners or caps were off by 0.39 eV, or 128% of their measured size. Real liners and caps are often amorphous, and ours are crystals."}, {"for": ["the Al interstitial"], "about": "r²SCAN forms and saddles in the DFT code, from a learned potential's search, with the other methods as single points on those structures, scaled to their own lattices. They're at 0 K, with one defect in a small periodic cell. Each migration barrier counts from the lowest state in its own cell, so an interface that binds the mover can have a higher one than the crystal and still carry more. A migration barrier leaves out the cost of forming the defect. Antisites weren't sought beside a guest, while one of the host's own defects stands for any small group that was found with that atom less or more. Guests weren't tried inside the liner or cap. This sort missed its lab check, of activation energies along wires' interfaces. Differences between liners or caps were off by 0.39 eV, or 128% of their measured size. Real liners and caps are often amorphous, and ours are crystals. The perfect crystal's energy, from which a segregation energy counts, is corrected to a cell of 432 sites, by r²SCAN's change there, in every method. "}], "members": [{"member": "H as an interstitial", "r²SCAN": -0.63, "PBEsol": -0.65, "RPBE": -0.61}, {"member": "B as an interstitial", "r²SCAN": -1.05, "PBEsol": -1.07, "RPBE": -0.99}, {"member": "C as an interstitial", "r²SCAN": -1.73, "PBEsol": -1.73, "RPBE": -1.64}, {"member": "N as an interstitial", "r²SCAN": -2.3, "PBEsol": -2.33, "RPBE": -2.19}, {"member": "O as an interstitial", "r²SCAN": -2.33, "PBEsol": -2.33, "RPBE": -2.27}, {"member": "F as an interstitial", "r²SCAN": -3.17, "PBEsol": -3.15, "RPBE": -2.95}, {"member": "the Al interstitial", "note": "At the interface its lowest form is Al on Ru and what that has displaced, which in r²SCAN is 0.18 eV under the lowest listed one with no antisite. In the perfect crystal its lowest form is Al on Ru and what that has displaced, which in r²SCAN is 0.44 eV under the lowest listed one with no antisite. For the Al interstitial, at the interface: its lowest form has an atom on another element's site, and might come apart. For the Al interstitial, at the interface: its highest hop along [001] moves 5 atoms at once, by 8.2 Å in all, in a cell only 8.9 Å wide, so its barrier may depend on that width. For the Al interstitial, in the perfect crystal: its lowest form has an atom on another element's site, and might come apart. For the Al interstitial, in the perfect crystal: its route in any direction passes a form with an atom on another element's site, and such routes weren't sought systematically.", "r²SCAN": -1.37, "PBEsol": -1.86, "RPBE": -1.57}, {"member": "the Ru interstitial", "r²SCAN": -1.55, "PBEsol": -2.03, "RPBE": -1.76}], "agreement": {"margin": 0.05, "all methods": {"on_each_member's_sign": {"agree": 8, "disagree": 0}, "on_each_pair's_order": {"agree": 25, "disagree": 2, "too_close_to_tell": 1}}, "PBEsol against r²SCAN": {"on_each_member's_sign": {"agree": 8, "disagree": 0}, "on_each_pair's_order": {"agree": 25, "disagree": 2, "too_close_to_tell": 1}, "mean_difference": -0.128, "mean_absolute_difference_as_percent_of_the_mean_size": 7.5, "mean_absolute_difference_in_changes_between_members_as_percent_of_their_mean_size": 22.3}, "RPBE against r²SCAN": {"on_each_member's_sign": {"agree": 8, "disagree": 0}, "on_each_pair's_order": {"agree": 26, "disagree": 1, "too_close_to_tell": 1}, "mean_difference": 0.0187, "mean_absolute_difference_as_percent_of_the_mean_size": 6.9, "mean_absolute_difference_in_changes_between_members_as_percent_of_their_mean_size": 17.6}}}, {"quantity": "migration barrier in the easiest direction less the perfect crystal's, in eV", "methods_and_checks": ["r²SCAN forms and saddles in the DFT code, from a learned potential's search, with the other methods as single points on those structures, scaled to their own lattices. They're at 0 K, with one defect in a small periodic cell. Each migration barrier counts from the lowest state in its own cell, so an interface that binds the mover can have a higher one than the crystal and still carry more. A migration barrier leaves out the cost of forming the defect. Antisites weren't sought beside a guest, while one of the host's own defects stands for any small group that was found with that atom less or more. Guests weren't tried inside the liner or cap. This sort missed its lab check, of activation energies along wires' interfaces. Differences between liners or caps were off by 0.39 eV, or 128% of their measured size. Real liners and caps are often amorphous, and ours are crystals."], "members": [{"member": "H as an interstitial", "r²SCAN": 0.53, "PBEsol": 0.51, "RPBE": 0.44}, {"member": "B as an interstitial", "r²SCAN": 0.67, "PBEsol": 0.59, "RPBE": 0.55}, {"member": "C as an interstitial", "r²SCAN": 0.76, "PBEsol": 0.68, "RPBE": 0.69}, {"member": "N as an interstitial", "r²SCAN": 0.34, "PBEsol": 0.57, "RPBE": 0.44}, {"member": "O as an interstitial", "r²SCAN": 0.19, "PBEsol": 0.13, "RPBE": 0.23}, {"member": "F as an interstitial", "r²SCAN": 1.6, "PBEsol": 1.4, "RPBE": 1.4}, {"member": "the Al interstitial", "note": "At the interface its lowest form is Al on Ru and what that has displaced, which in r²SCAN is 0.18 eV under the lowest listed one with no antisite. In the perfect crystal its lowest form is Al on Ru and what that has displaced, which in r²SCAN is 0.44 eV under the lowest listed one with no antisite. For the Al interstitial, at the interface: its lowest form has an atom on another element's site, and might come apart. For the Al interstitial, at the interface: its highest hop along [001] moves 5 atoms at once, by 8.2 Å in all, in a cell only 8.9 Å wide, so its barrier may depend on that width. For the Al interstitial, in the perfect crystal: its lowest form has an atom on another element's site, and might come apart. For the Al interstitial, in the perfect crystal: its route in any direction passes a form with an atom on another element's site, and such routes weren't sought systematically.", "r²SCAN": 0.62, "PBEsol": 0.74, "RPBE": 0.65}, {"member": "the Ru interstitial", "r²SCAN": 1.02, "PBEsol": 1.0, "RPBE": 1.01}], "agreement": {"margin": 0.05, "all methods": {"on_each_member's_sign": {"agree": 8, "disagree": 0}, "on_each_pair's_order": {"agree": 24, "disagree": 2, "too_close_to_tell": 2}}, "PBEsol against r²SCAN": {"on_each_member's_sign": {"agree": 8, "disagree": 0}, "on_each_pair's_order": {"agree": 24, "disagree": 2, "too_close_to_tell": 2}, "mean_difference": -0.0138, "mean_absolute_difference_as_percent_of_the_mean_size": 14.1, "mean_absolute_difference_in_changes_between_members_as_percent_of_their_mean_size": 30.2}, "RPBE against r²SCAN": {"on_each_member's_sign": {"agree": 8, "disagree": 0}, "on_each_pair's_order": {"agree": 25, "disagree": 0, "too_close_to_tell": 3}, "mean_difference": -0.04, "mean_absolute_difference_as_percent_of_the_mean_size": 11.5, "mean_absolute_difference_in_changes_between_members_as_percent_of_their_mean_size": 23.7}}}, {"quantity": "activation energy of that mover's dilute flux in the easiest direction less the perfect crystal's, in eV (with the segregation energy counted)", "methods_and_checks": [{"for": ["H as an interstitial", "B as an interstitial", "C as an interstitial", "N as an interstitial", "O as an interstitial", "F as an interstitial", "the Ru interstitial"], "about": "r²SCAN forms and saddles in the DFT code, from a learned potential's search, with the other methods as single points on those structures, scaled to their own lattices. They're at 0 K, with one defect in a small periodic cell. Each migration barrier counts from the lowest state in its own cell, so an interface that binds the mover can have a higher one than the crystal and still carry more. A migration barrier leaves out the cost of forming the defect. Antisites weren't sought beside a guest, while one of the host's own defects stands for any small group that was found with that atom less or more. Guests weren't tried inside the liner or cap. This sort missed its lab check, of activation energies along wires' interfaces. Differences between liners or caps were off by 0.39 eV, or 128% of their measured size. Real liners and caps are often amorphous, and ours are crystals."}, {"for": ["the Al interstitial"], "about": "r²SCAN forms and saddles in the DFT code, from a learned potential's search, with the other methods as single points on those structures, scaled to their own lattices. They're at 0 K, with one defect in a small periodic cell. Each migration barrier counts from the lowest state in its own cell, so an interface that binds the mover can have a higher one than the crystal and still carry more. A migration barrier leaves out the cost of forming the defect. Antisites weren't sought beside a guest, while one of the host's own defects stands for any small group that was found with that atom less or more. Guests weren't tried inside the liner or cap. This sort missed its lab check, of activation energies along wires' interfaces. Differences between liners or caps were off by 0.39 eV, or 128% of their measured size. Real liners and caps are often amorphous, and ours are crystals. The perfect crystal's energy, from which a segregation energy counts, is corrected to a cell of 432 sites, by r²SCAN's change there, in every method. "}], "members": [{"member": "H as an interstitial", "r²SCAN": -0.1, "PBEsol": -0.15, "RPBE": -0.16}, {"member": "B as an interstitial", "r²SCAN": -0.38, "PBEsol": -0.49, "RPBE": -0.44}, {"member": "C as an interstitial", "r²SCAN": -0.97, "PBEsol": -1.05, "RPBE": -0.95}, {"member": "N as an interstitial", "r²SCAN": -1.96, "PBEsol": -1.77, "RPBE": -1.75}, {"member": "O as an interstitial", "r²SCAN": -2.14, "PBEsol": -2.2, "RPBE": -2.05}, {"member": "F as an interstitial", "r²SCAN": -1.57, "PBEsol": -1.75, "RPBE": -1.55}, {"member": "the Al interstitial", "note": "At the interface its lowest form is Al on Ru and what that has displaced, which in r²SCAN is 0.18 eV under the lowest listed one with no antisite. In the perfect crystal its lowest form is Al on Ru and what that has displaced, which in r²SCAN is 0.44 eV under the lowest listed one with no antisite. For the Al interstitial, at the interface: its lowest form has an atom on another element's site, and might come apart. For the Al interstitial, at the interface: its highest hop along [001] moves 5 atoms at once, by 8.2 Å in all, in a cell only 8.9 Å wide, so its barrier may depend on that width. For the Al interstitial, in the perfect crystal: its lowest form has an atom on another element's site, and might come apart. For the Al interstitial, in the perfect crystal: its route in any direction passes a form with an atom on another element's site, and such routes weren't sought systematically.", "r²SCAN": -0.75, "PBEsol": -1.12, "RPBE": -0.92}, {"member": "the Ru interstitial", "r²SCAN": -0.53, "PBEsol": -1.03, "RPBE": -0.75}], "agreement": {"margin": 0.05, "all methods": {"on_each_member's_sign": {"agree": 8, "disagree": 0}, "on_each_pair's_order": {"agree": 25, "disagree": 1, "too_close_to_tell": 2}}, "PBEsol against r²SCAN": {"on_each_member's_sign": {"agree": 8, "disagree": 0}, "on_each_pair's_order": {"agree": 25, "disagree": 1, "too_close_to_tell": 2}, "mean_difference": -0.145, "mean_absolute_difference_as_percent_of_the_mean_size": 18.3, "mean_absolute_difference_in_changes_between_members_as_percent_of_their_mean_size": 26.7}, "RPBE against r²SCAN": {"on_each_member's_sign": {"agree": 8, "disagree": 0}, "on_each_pair's_order": {"agree": 27, "disagree": 0, "too_close_to_tell": 1}, "mean_difference": -0.0212, "mean_absolute_difference_as_percent_of_the_mean_size": 10.1, "mean_absolute_difference_in_changes_between_members_as_percent_of_their_mean_size": 18.1}}}]}